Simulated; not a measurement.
{"formula": "Ba2HOBr", "space_group": "P3m1", "property": "phonon spectrum", "method": {"name": "harmonic phonons by finite displacements in r²SCAN+rVV10", "program": "The DFT code for the forces and phonopy 4.13 for the interpolation, with our own scripts for the force constants and sums", "known_error": "In our tests of r²SCAN on insulators without moments, the highest optical frequency at Γ, without any longitudinal shift, was typically 1.3% from the measured one (91 crystals) and the entropy at 298 K 1.2% (62), with nine in ten within about 6 and 4%, but one soft polar mode was 30% too low."}, "notes": ["The force constants are from frozen waves at 8 distinct wavevectors, on a superlattice that is at least 15 Å across.", "The LO–TO splitting is from Born charges and ε∞ found by perturbation theory with r²SCAN.", "The optical frequencies at Γ are without the shift of the longitudinal modes.", "The sums over the modes are given whether or not the crystal survives to each temperature, and leave out anharmonicity and thermal expansion.", "An instability between the calculated wavevectors could be missed, as could a weak one to a uniform strain.", "The Debye temperature is that of a Debye spectrum with the same mean frequency, and can lie far from the usual one, which rests on the sound waves.", "The dispersion's lines are in the reciprocal axes of the conventional cell, and run from Γ up to the wave that doubles the primitive cell. A point with * is interpolated, which is least sure for the lowest branches, and can make a real mode imaginary. At ζ = 0 the longitudinal modes have their shift for that direction.", "The remaining notes are on the crystal's structure and ground state.", "The gap in r²SCAN+rVV10 is typically 20 to 30% too narrow, by our tests."], "values": {"has_imaginary_modes": false, "highest_frequency_cm-1": 961, "optical_frequencies_at_gamma_cm-1": [69, 69, 89, 89, 112, 148, 221, 221, 363, 702, 891, 891], "highest_longitudinal_frequency_at_gamma_cm-1": 961, "frequencies_at_zone_boundary_cm-1": {"A": [40, 40, 49, 49, 64, 94, 94, 94, 163, 221, 221, 411, 768, 891, 891], "L": [47, 56, 87, 90, 94, 97, 105, 130, 139, 202, 299, 327, 685, 853, 958], "M": [56, 73, 77, 83, 95, 100, 104, 129, 139, 202, 298, 328, 683, 853, 958]}, "dispersion_cm-1": {"(ζ, 0, 0)": {"ζ = 0": [0, 0, 0, 69, 70, 89, 95, 112, 148, 221, 300, 363, 702, 891, 961], "ζ = 1/8*": [20, 23, 39, 71, 77, 90, 97, 111, 144, 219, 299, 358, 699, 887, 961], "ζ = 1/4*": [37, 45, 72, 74, 89, 93, 101, 115, 136, 214, 297, 347, 692, 874, 959], "ζ = 3/8*": [51, 64, 74, 86, 94, 98, 103, 125, 134, 206, 297, 334, 686, 860, 958], "ζ = 1/2": [56, 73, 77, 83, 95, 100, 104, 129, 139, 202, 298, 328, 683, 853, 958]}, "(ζ, ζ, 0)": {"ζ = 0": [0, 0, 0, 69, 70, 89, 95, 112, 148, 221, 300, 363, 702, 891, 961], "ζ = 1/6": [41, 57, 76, 80, 87, 97, 101, 116, 133, 213, 296, 342, 690, 870, 958], "ζ = 1/4*": [59, 73, 81, 88, 98, 101, 110, 121, 130, 216, 295, 324, 684, 859, 952], "ζ = 1/3": [70, 71, 78, 96, 99, 106, 118, 118, 128, 226, 295, 312, 682, 860, 945], "ζ = 1/2": [56, 73, 77, 83, 95, 100, 104, 129, 139, 202, 298, 328, 683, 853, 958]}, "(0, 0, ζ)": {"ζ = 0": [0, 0, 0, 69, 69, 89, 89, 134, 148, 221, 221, 411, 769, 891, 891], "ζ = 1/8*": [11, 11, 19, 67, 67, 90, 90, 128, 152, 221, 221, 411, 769, 891, 891], "ζ = 1/4*": [23, 23, 38, 62, 62, 92, 92, 115, 158, 221, 221, 411, 768, 891, 891], "ζ = 3/8*": [33, 33, 54, 54, 55, 93, 93, 102, 162, 221, 221, 411, 768, 891, 891], "ζ = 1/2": [40, 40, 49, 49, 64, 94, 94, 94, 163, 221, 221, 411, 768, 891, 891]}}, "density_of_states": {"bin_width_cm-1": 50, "percent_of_modes": [5, 34, 20, 0, 7, 6, 5, 2, 0, 0, 0, 0, 0, 5, 1, 0, 0, 7, 2, 5]}, "mean_frequency_cm-1": 277, "mean_frequency_by_element_cm-1": {"Ba": 97, "O": 275, "H": 830, "Br": 88}, "debye_temperature_of_the_mean_frequency_K": 532, "widest_gap_cm-1": 271, "branch_groups": [{"branches": 9, "range_cm-1": [0, 163], "kinetic_energy_percent": {"Ba": 65, "Br": 33}}, {"branches": 2, "range_cm-1": [202, 300], "kinetic_energy_percent": {"O": 94}}, {"branches": 1, "range_cm-1": [312, 411], "kinetic_energy_percent": {"O": 94}}, {"branches": 1, "range_cm-1": [682, 769], "kinetic_energy_percent": {"H": 98}}, {"branches": 2, "range_cm-1": [853, 961], "kinetic_energy_percent": {"H": 99}}], "zero_point_energy_meV_per_atom": 51.6, "vibrational_free_energy_meV_per_atom": {"50 K": 51, "100 K": 46, "200 K": 25, "298 K": -5, "600 K": -134, "1000 K": -362}, "vibrational_entropy_J_per_K_mol_atoms": {"50 K": 5.4, "100 K": 13.6, "200 K": 25.2, "298 K": 32.9, "600 K": 48.4, "1000 K": 60.5}, "isochoric_heat_capacity_J_per_K_mol_atoms": {"50 K": 9.0, "100 K": 14.5, "200 K": 18.5, "298 K": 20.5, "600 K": 23.3, "1000 K": 24.3}, "isochoric_specific_heat_at_298_K_J_per_g_K": 0.276, "mean_on_site_force_constant_N_per_m": {"Ba": 99, "O": 78, "H": 42, "Br": 40}, "rms_displacement_along_one_axis_at_298_K_Å": {"Ba": 0.105, "O": 0.119, "H": 0.173, "Br": 0.129}, "rms_displacement_along_one_axis_at_0_K_Å": {"Ba": 0.039, "O": 0.067, "H": 0.146, "Br": 0.051}, "rms_displacement_by_axis_at_298_K_Å": {"Ba": {"c": 0.103, "perpendicular to c": 0.106}, "O": {"c": 0.113, "perpendicular to c": 0.122}, "H": {"c": 0.183, "perpendicular to c": 0.167}, "Br": {"c": 0.114, "perpendicular to c": 0.135}}}, "structure": {"cell": {"a": 4.363, "c": 7.858}, "sites": [["Ba", "1a", 0, 0, 0], ["Ba", "1b", "1/3", "2/3", 0.4078], ["O", "1a", 0, 0, 0.3088], ["H", "1b", "1/3", "2/3", 0.0596], ["Br", "1c", "2/3", "1/3", 0.7128]], "relaxed_in": "r²SCAN+rVV10", "starting_structure": "a guess, made by putting other elements into another crystal's structure, and relaxing or resizing it with learned potentials"}, "ground_state": {"method": "r²SCAN+rVV10", "program": "dft", "energy_above_hull_meV_per_atom": 17, "magnetic_order": "none"}, "notes_on_the_results": {"notes": ["The zone's boundary is listed only where a wave doubles the cell. The softest mode there has 92% of its kinetic energy on Ba, and moves the atoms mostly perpendicular to c."]}, "run_times": {"this_property": ["r²SCAN+rVV10 single point, 36 runs: from 12 s (5 atoms, 144 k-points) to 36 s (10 atoms, 72 k-points) on 4 vCPUs (Intel Xeon), summing to 15 min.", "r²SCAN+rVV10 single point, 25 runs: from 10 s (15 atoms, 48 k-points) to 53 s (30 atoms, 24 k-points) on 16 vCPUs, summing to 9.6 min.", "r²SCAN DFPT permittivity and Born charges with their ground state (5 atoms, 81 k-points, further k-points of its own for the field's response): 19 s on 4 vCPUs (Intel Xeon).", "phonopy, phonon spectrum and thermal properties from given force constants (5 atoms): 2 s on 4 vCPUs (AMD EPYC).", "phonopy, phonon density of states from given force constants (5 atoms): 1 s on 4 vCPUs (AMD EPYC).", "phonopy, phonon dispersion from given force constants (5 atoms): 2 s on 4 vCPUs (AMD EPYC).", "Together these used 3.6 vCPU-hours."]}}